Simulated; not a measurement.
{"material": "Cmcm InPO₄(011) on I-42d ZnGeP₂(100)", "family": "junctions of semiconductors and insulators", "design": {"substrate": "ZnGeP2", "film": "InPO4", "fit": 1}, "method": "One abrupt interface between two stoichiometric slabs in vacuum, at 0 K, with the film strained to the substrate. Indices are on the axes of each space group's standard setting. Each crystal was relaxed beforehand in r²SCAN+rVV10 in VASP. The learned potential PET-MAD ranked its faces and endings, and with D3 chose the arrangement, and but for magnetic metals and some other magnets set the film's thinning and inner displacements and each slab's far face, which DFT holds as they are. r²SCAN+rVV10 in our DFT code (PAW, 480 eV, dipole correction) relaxed up to 6 Å on each side of the interface, and the same atoms of each slab alone, for up to three pairs of endings. The values are those of the pair with the highest work of separation less the cost of its two cuts, which is the potential's less what the bare slabs gain in DFT. Band edges are those of the unstrained bulk crystals in HSE06, plus any spin–orbit shift from r²SCAN in VASP, lined up by the atoms' potentials in each slab's middle, and followed to the interface along any field there.", "check_against_measurements": {"summary": "The valence offsets were compared with published measurements on 103 pairs, whatever face was measured, and the conduction offsets on 40, many of them derived from measured gaps. They were 0.91 and 0.93 eV off (root mean square). Half of the valence offsets were within 0.38 eV, but 19 missed by over 1 eV, and the worst by 3.9 eV. Sorted afterwards, those with a face that is said to be made neutral by a partly filled plane, or with a warning of a field, did no better than predicting no change, and those with a gap of over 6 eV were about 1.2 eV off. The work and the dipole are unchecked. About a fifth of the library was added after this comparison: most of its magnets, ordered alloys and semimetals, every crystal of over 24 atoms, and those with Pr, Nd or a noble gas.", "properties": {"valence offset": {"bar": "missed, with a mean error in a change of 0.92 eV, against a bar of 0.35 and 1.76 for predicting no change", "least_change_taken_as_resolved": "0.95 eV"}, "conduction offset": {"bar": "missed, with a mean error in a change of 0.70 eV, against a bar of 0.35 and 1.42 for predicting no change", "least_change_taken_as_resolved": "0.95 eV"}}}, "warnings": ["Nothing tests how far the two crystals would react in time, or whether this interface could be grown. Other faces, endings or oxygen contents can give very different values."], "caution": "Some of these results are doubtful; see the notes after them.", "substrate": {"formula": "ZnGeP2", "space_group": "I-42d", "lattice_lengths_A": [5.432, 5.432, 10.681], "face": "(100)", "cells_in_the_ending": 1, "outer_planes_before_relaxing": "P₂, Zn₂Ge₂ at 1.4 Å, P₄ at 2.7 Å (the cut goes through a plane of P₄, and leaves it partly filled, with P₂)", "on_the_relaxed_bare_face": "each element's outermost atom lies at a depth of 0.0 Å for P, 1.4 Å for Ge and 1.6 Å for Zn", "hse06_gap_eV": 1.87, "r2scan_rvv10_gap_without_spin_orbit_coupling_eV": 1.39, "spin_orbit_coupling_included": true, "bare_ionisation_energy_eV": 5.61, "bare_electron_affinity_eV": 3.74}, "film": {"formula": "InPO4", "space_group": "Cmcm", "lattice_lengths_A": [5.329, 7.944, 6.783], "face": "(011)", "cells_in_the_ending": 1, "outer_planes_before_relaxing": "O₄, P at 0.6 Å, In₂ at 1.1 Å, P at 1.7 Å", "on_the_relaxed_bare_face": "each element's outermost atom lies at a depth of 0.0 Å for O, 0.9 Å for P and 1.4 Å for In", "note": "The lattice lengths are the unstrained crystal's, and the bare levels the strained film's.", "hse06_gap_eV": 4.53, "r2scan_rvv10_gap_without_spin_orbit_coupling_eV": 3.34, "spin_orbit_coupling_included": true, "bare_ionisation_energy_eV": 9.14, "bare_electron_affinity_eV": 4.61}, "fit": "1 cell of InPO₄(011) on 1 of ZnGeP₂(100), with [100] along [010], in 58.0 Å² and 156 atoms; the film is strained by +2.2% and +1.9% in the plane and −1.4% along its normal", "values": {"valence_offset_eV": -2.89, "conduction_offset_eV": -0.23, "work_of_separation_J_per_m2": 1.09, "shortest_distance_across_A": 2.09, "interface_dipole_eV": 0.63, "alignment": "staggered (type II), with the lower conduction edge in InPO₄ and the higher valence edge in ZnGeP₂"}, "standard_errors": {}, "definitions": {"valence_offset_eV": "The film's valence edge less the substrate's.", "conduction_offset_eV": "The film's conduction edge less the substrate's.", "work_of_separation_J_per_m2": "The energy to part the interface into two relaxed slabs, with the film still strained.", "shortest_distance_across_A": "The shortest distance between an atom of the substrate and one of the film.", "interface_dipole_eV": "How far joining raises the film's levels against the substrate's, from where a common vacuum level puts them."}, "search": ["the learned potential PET-MAD, with D3's dispersion, relaxed 32 placings of 2 pairs of endings, and has a work of separation of 1.06 J/m² for this one", "ZnGeP₂ ends, before relaxing and in one cell of its face, in P₂, Zn₂Ge₂ at 1.4 Å, P₄ at 2.7 Å (the cut goes through a plane of P₄, and leaves it partly filled, with P₂)", "InPO₄ ends, before relaxing and in one cell of its face, in O₄, P at 0.6 Å, In₂ at 1.1 Å, P at 1.7 Å"], "other_endings": ["in the same DFT with ZnGeP₂ ending in ZnGe, P₄ at 1.4 Å, Zn₂Ge₂ at 2.7 Å (the cut goes through a plane of Zn₂Ge₂, and leaves it partly filled, with ZnGe), which ranks 0.51 J/m² behind: valence offset −2.49 eV, conduction offset +0.18 eV, dipole +1.73 eV and work of separation 0.68 J/m², with a bare ionisation energy of 4.92 eV for ZnGeP₂ and O–Ge nearest across (its joined cell's furthest atom, of Zn, moved 0.92 Å; less sure, for a rearranged bare slab)"], "bonding": "shortest distance across 2.09 Å (O–Zn, the film's atom first); contacts within 1.17 times their covalent radii and 0.7 Å of both atoms' shortest: O–Zn 3.4 per nm² at 2.09–2.14 Å, In–P 3.4 per nm² at 2.56–2.91 Å", "structure": {"cell_A": [[5.432, 0.0, 0.0], [0.0, 10.681, 0.0], [0.0, 0.0, 56.0]], "symbols": "P P Zn Zn Ge Ge P P P P Zn Zn Ge Ge P P P P Zn Zn Ge Ge P P P P Zn Zn Ge Ge P P P P Zn Zn Ge Ge P P P P Zn Zn Ge Ge P P P P Zn Zn Ge Ge P P P P Zn Zn Ge Ge P P P P Zn Zn Ge Ge P P O O O O P In In P O O O O O O O O P In In P O O O O O O O O P In In P O O O O O O O O P In In P O O O O O O O O P In In P O O O O O O O O P In In P O O O O O O O O P In In P O O O O", "substrate_atoms": 72, "positions_from_the_learned_potential_A": [[0.94, 2.16, 6.72], [4.78, 3.75, 6.81], [2.17, 7.3, 8.44], [0.29, 0.52, 8.25], [2.77, 2.9, 8.14], [0.44, 5.46, 8.18], [1.47, 4.04, 9.69], [4.15, 6.57, 9.42], [3.93, 1.32, 9.44], [1.31, 9.34, 9.36], [5.41, 2.62, 10.81], [2.79, 5.4, 10.96], [5.35, 8.05, 10.77], [2.68, 10.64, 10.81], [4.05, 9.35, 12.16], [1.36, 1.3, 12.19], [1.3, 6.75, 12.19], [4.11, 3.99, 12.24], [2.72, 8.01, 13.55], [0.0, 0.0, 13.55], [2.72, 2.67, 13.55], [0.0, 5.34, 13.55], [1.36, 4.01, 14.89], [4.1, 6.68, 14.91], [4.05, 1.34, 14.91], [1.36, 9.35, 14.93], [0.0, 2.67, 16.27], [2.72, 5.34, 16.27], [0.0, 8.01, 16.27], [2.72, 0.0, 16.27], [4.07, 9.35, 17.6], [1.38, 1.34, 17.63], [1.34, 6.68, 17.63], [4.07, 4.01, 17.65], [2.72, 8.01, 18.98], [0.0, 0.0, 18.98], [2.72, 2.67, 18.98], [0.0, 5.34, 18.98], [1.36, 4.01, 20.32], [4.1, 6.68, 20.34], [4.05, 1.34, 20.34], [1.36, 9.35, 20.36], [0.0, 2.67, 21.7], [2.72, 5.34, 21.7], [0.0, 8.01, 21.7], [2.72, 0.0, 21.7], [4.07, 9.35, 23.03], [1.38, 1.34, 23.06], [1.34, 6.68, 23.06], [4.07, 4.01, 23.08], [2.72, 8.01, 24.42], [0.0, 0.0, 24.42], [2.72, 2.67, 24.42], [0.0, 5.34, 24.42], [1.35, 4.01, 25.74], [4.13, 6.74, 25.75], [4.06, 1.31, 25.78], [1.35, 9.32, 25.79], [0.02, 2.65, 27.15], [2.66, 5.45, 27.04], [0.03, 8.02, 27.2], [2.76, 10.58, 27.13], [4.07, 9.27, 28.6], [1.44, 1.2, 28.45], [1.28, 6.61, 28.53], [4.06, 4.18, 28.31], [2.63, 7.76, 30.06], [5.35, 0.12, 29.95], [2.82, 2.72, 29.54], [5.09, 5.57, 29.98], [0.77, 3.53, 30.71], [4.53, 2.07, 31.07], [3.32, 4.2, 49.04], [0.8, 4.18, 49.04], [2.07, 2.0, 48.95], [2.06, 7.19, 49.28], [2.06, 3.52, 48.5], [4.78, 5.3, 48.05], [2.07, 0.3, 47.84], [2.07, 7.49, 47.84], [2.07, 3.61, 46.96], [2.07, 9.02, 47.45], [0.76, 6.89, 47.11], [3.38, 6.89, 47.12], [0.63, 1.06, 46.48], [3.51, 1.07, 46.48], [4.78, 9.6, 46.42], [4.78, 4.1, 46.36], [4.78, 0.35, 45.92], [2.07, 2.42, 45.34], [4.78, 7.68, 45.56], [4.78, 4.4, 44.88], [4.78, 0.58, 44.43], [4.78, 5.87, 44.52], [3.51, 3.71, 44.26], [0.63, 3.72, 44.26], [3.36, 8.58, 44.02], [0.78, 8.58, 44.02], [2.07, 6.44, 43.85], [2.06, 1.02, 43.83], [2.07, 7.89, 43.42], [4.78, 9.92, 42.88], [2.07, 4.58, 42.87], [2.07, 1.27, 42.33], [2.07, 8.15, 41.92], [2.07, 2.72, 41.9], [0.78, 0.57, 41.75], [3.35, 0.58, 41.76], [0.63, 5.5, 41.46], [3.5, 5.5, 41.45], [4.79, 3.35, 41.31], [4.78, 8.61, 41.29], [4.78, 4.8, 40.88], [2.07, 6.83, 40.33], [4.78, 1.49, 40.33], [4.78, 8.86, 39.79], [4.79, 5.06, 39.38], [4.78, 10.32, 39.36], [3.5, 8.17, 39.21], [0.64, 8.17, 39.21], [3.35, 2.41, 38.91], [0.79, 2.41, 38.91], [2.07, 0.26, 38.77], [2.06, 5.52, 38.74], [2.07, 1.72, 38.33], [4.78, 3.75, 37.79], [2.07, 9.09, 37.79], [2.07, 5.77, 37.25], [2.07, 1.94, 36.82], [2.06, 7.22, 36.79], [0.78, 5.08, 36.64], [3.36, 5.08, 36.65], [0.62, 9.98, 36.35], [3.48, 9.98, 36.36], [4.79, 7.85, 36.09], [4.81, 2.43, 36.21], [4.77, 9.32, 35.76], [2.04, 0.6, 35.26], [4.79, 5.95, 35.21], [4.79, 2.64, 34.71], [4.74, 9.65, 34.27], [4.83, 4.08, 34.22], [3.45, 1.97, 34.18], [0.62, 1.9, 34.12], [3.43, 6.93, 33.71], [0.8, 6.9, 33.65], [2.17, 4.83, 33.61], [1.98, 9.86, 33.69], [2.13, 6.25, 33.08], [4.81, 8.29, 32.74], [2.1, 2.87, 32.76], [2.02, 10.04, 32.19], [2.17, 6.47, 31.59], [2.15, 0.79, 31.74], [0.7, 9.45, 31.51], [3.16, 9.11, 31.6]], "relaxed_positions_A": [[0.94, 2.16, 6.72], [4.78, 3.75, 6.81], [2.17, 7.3, 8.44], [0.29, 0.52, 8.25], [2.77, 2.9, 8.14], [0.44, 5.46, 8.18], [1.47, 4.04, 9.69], [4.15, 6.57, 9.42], [3.93, 1.32, 9.44], [1.31, 9.34, 9.36], [5.41, 2.62, 10.81], [2.79, 5.4, 10.96], [5.35, 8.05, 10.77], [2.68, 10.64, 10.81], [4.05, 9.35, 12.16], [1.36, 1.3, 12.19], [1.3, 6.75, 12.19], [4.11, 3.99, 12.24], [2.72, 8.01, 13.55], [0.0, 0.0, 13.55], [2.72, 2.67, 13.55], [0.0, 5.34, 13.55], [1.36, 4.01, 14.89], [4.1, 6.68, 14.91], [4.05, 1.34, 14.91], [1.36, 9.35, 14.93], [0.0, 2.67, 16.27], [2.72, 5.34, 16.27], [0.0, 8.01, 16.27], [2.72, 0.0, 16.27], [4.07, 9.35, 17.6], [1.38, 1.34, 17.63], [1.34, 6.68, 17.63], [4.07, 4.01, 17.65], [2.72, 8.01, 18.98], [0.0, 0.0, 18.98], [2.72, 2.67, 18.98], [0.0, 5.34, 18.98], [1.36, 4.01, 20.32], [4.1, 6.68, 20.34], [4.05, 1.34, 20.34], [1.36, 9.35, 20.36], [0.0, 2.67, 21.7], [2.72, 5.34, 21.7], [0.0, 8.01, 21.7], [2.72, 0.0, 21.7], [4.07, 9.35, 23.03], [1.38, 1.34, 23.06], [1.34, 6.68, 23.06], [4.07, 4.01, 23.08], [2.72, 8.01, 24.42], [0.0, 0.0, 24.42], [2.72, 2.67, 24.42], [0.0, 5.34, 24.42], [1.35, 4.01, 25.75], [4.12, 6.74, 25.76], [4.06, 1.33, 25.8], [1.36, 9.32, 25.8], [-0.01, 2.7, 27.17], [2.63, 5.48, 27.04], [0.02, 8.04, 27.2], [2.74, 10.6, 27.12], [4.06, 9.31, 28.59], [1.41, 1.24, 28.44], [1.26, 6.64, 28.56], [4.05, 4.26, 28.36], [2.65, 7.79, 30.02], [5.34, 0.14, 29.93], [2.76, 2.77, 29.51], [5.1, 5.65, 30.04], [0.75, 3.56, 30.77], [4.48, 2.11, 31.04], [3.36, 4.14, 49.0], [0.84, 4.13, 49.0], [2.11, 1.94, 48.91], [2.1, 7.13, 49.24], [2.1, 3.46, 48.46], [4.82, 5.24, 48.01], [2.11, 0.24, 47.8], [2.11, 7.43, 47.8], [2.11, 3.55, 46.92], [2.11, 8.96, 47.41], [0.8, 6.83, 47.07], [3.42, 6.83, 47.08], [0.67, 1.01, 46.44], [3.55, 1.01, 46.44], [4.82, 9.55, 46.38], [4.82, 4.04, 46.32], [4.82, 0.29, 45.88], [2.11, 2.36, 45.3], [4.82, 7.62, 45.52], [4.82, 4.34, 44.84], [4.82, 0.52, 44.39], [4.82, 5.81, 44.48], [3.55, 3.66, 44.22], [0.67, 3.66, 44.22], [3.4, 8.52, 43.98], [0.82, 8.52, 43.98], [2.11, 6.38, 43.81], [2.1, 0.96, 43.79], [2.11, 7.83, 43.38], [4.82, 9.86, 42.84], [2.11, 4.52, 42.83], [2.11, 1.21, 42.29], [2.11, 8.09, 41.88], [2.11, 2.67, 41.86], [0.82, 0.51, 41.71], [3.39, 0.52, 41.71], [0.67, 5.44, 41.42], [3.54, 5.44, 41.41], [4.83, 3.29, 41.27], [4.82, 8.55, 41.25], [4.82, 4.75, 40.84], [2.11, 6.78, 40.29], [4.82, 1.44, 40.29], [4.82, 8.8, 39.75], [4.83, 5.0, 39.34], [4.82, 10.26, 39.32], [3.54, 8.11, 39.17], [0.68, 8.11, 39.17], [3.39, 2.35, 38.87], [0.82, 2.35, 38.87], [2.11, 0.2, 38.73], [2.1, 5.46, 38.7], [2.11, 1.66, 38.29], [4.82, 3.69, 37.75], [2.11, 9.03, 37.75], [2.11, 5.72, 37.2], [2.12, 1.88, 36.79], [2.1, 7.17, 36.77], [0.82, 5.02, 36.62], [3.4, 5.02, 36.62], [0.65, 9.9, 36.31], [3.52, 9.9, 36.32], [4.82, 7.75, 36.13], [4.87, 2.35, 36.21], [4.8, 9.21, 35.71], [2.08, 0.52, 35.22], [4.83, 5.9, 35.16], [4.85, 2.56, 34.7], [4.77, 9.48, 34.22], [4.85, 4.01, 34.23], [3.54, 1.86, 34.19], [0.69, 1.86, 34.12], [3.44, 6.86, 33.71], [0.82, 6.81, 33.66], [2.2, 4.74, 33.58], [2.0, 9.81, 33.68], [2.15, 6.17, 33.08], [4.82, 8.15, 32.62], [2.22, 2.8, 32.73], [2.02, 9.99, 32.17], [2.17, 6.42, 31.59], [2.14, 0.75, 31.74], [0.7, 9.42, 31.49], [3.16, 9.09, 31.58]], "largest_force_eV_per_A": 0.036}, "notes_on_the_results": {"known_limit": "Our DFT code often warns that a k-mesh, which is shifted off Γ, lacks the crystal's symmetry. For 107 bulk crystals with that warning, the HSE06 gaps were within 0.1 eV of VASP's. Its effect on the slabs is untested. ", "warnings": ["ZnGeP₂'s bare levels, and so the dipole, are those of its partly filled plane, and may be far from a real surface's. So may the line-up, where the crystals hardly bond.", "Alone, the slab of InPO₄ has rearranged, moving an atom of In by 1.4 Å. Its bare levels are that slab's, and the work is measured against it."]}, "run_times": ["structure search with the learned potential PET-MAD and D3 (156 atoms): 729 s on 16 vCPUs (Intel Xeon).", "r²SCAN+rVV10 potentials and edges of a bulk crystal in our DFT code, 2 runs (8 to 12 atoms): 5 to 8 s each on 16 vCPUs (AMD EPYC).", "HSE06 band edges of a bulk crystal in our DFT code, 2 runs (8 to 12 atoms): 18 to 21 s each on 16 vCPUs (AMD EPYC).", "r²SCAN+rVV10 relaxation of a slab in our DFT code, 5 runs (72 to 156 atoms): 118 to 1,355 s each on 16 vCPUs (Intel Xeon).", "r²SCAN+rVV10 single point of a slab in our DFT code, 5 runs (72 to 156 atoms): 49 to 232 s each on 16 vCPUs (Intel Xeon)."]}